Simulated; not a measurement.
{"formula": "TiV3B4", "space_group": "Pmm2", "property": "orbital make-up of the electronic states", "method": {"name": "r²SCAN, with Löwdin's projections of the states", "program": "our DFT code", "known_error": "In our tests on 61 crystals, our DFT code and VASP agreed within 0.05 eV on a centre and 1 point on a share nine times in ten, but another choice of orbitals often changes a share by 10 to 60% of itself, and typically moves a centre by 0.1 eV, or by 0.3 for an early metal's d and 0.7 for a metal's p."}, "notes": ["Our DFT code projects the states on free atoms' orbitals, made orthogonal by Löwdin's method, and our own script averages over energy, so counts and shares are approximate.", "A shell's centre is the mean energy of the middle 80% of its filled states, over all its element's atoms, and its marks are the means around their 10% and 90% points. Its count includes its share of the bonds, so a formally empty shell has one too.", "Energies are from the Fermi level, and states are counted down to −17 eV. A shell may have gaps between its marks, so its centre is a mean and needn't be a level. Weight in a distant band can pull a mark far out, and the centre too.", "Densities of states are of both spins, and are converged to about 5%, except beside narrow peaks and in dips. Those at the Fermi level are averaged over about 0.1 eV, so beside a steep edge they take in its tail.", "The rest of the states lies in shells that aren't named, such as most elements' outer s, or in no orbital, as between the atoms. Most metals' empty p shells aren't projected on, so their neighbours' counts and shares take in part of that weight."], "values": {"filled_shells": {"Ti 3d": {"electrons_per_atom": 2.9, "centre_eV": -2.13, "lower_mark_eV": -6.0, "upper_mark_eV": -0.5}, "V 3d": {"electrons_per_atom": 3.9, "centre_eV": -2.13, "lower_mark_eV": -5.5, "upper_mark_eV": -0.5}, "B 2p": {"electrons_per_atom": 2.6, "centre_eV": -4.09, "lower_mark_eV": -8.4, "upper_mark_eV": -1.8}}, "states_at_the_fermi_level_per_eV_per_atom": 0.3, "mean_states_per_eV_per_atom_in_ranges_from_the_fermi_level": {"−1.5 to 0 eV": 0.51, "−0.3 to 0 eV": 0.38, "0 to 0.3 eV": 0.24, "0 to 1.5 eV": 0.37}, "shares_at_the_fermi_level_percent": {"V 3d": 73, "Ti 3d": 18, "B 2p": 6, "the rest": 3}, "states_at_the_fermi_level_per_eV_per_atom_of_its_element": {"Ti 3d": 0.43, "V 3d": 0.58, "B 2p": 0.038}}, "structure": {"cell": {"a": 2.982, "b": 3.072, "c": 8.151}, "sites": [["Ti", "1a", 0, 0, 0], ["V", "1b", 0, 0.5, 0.4979], ["V", "1c", 0.5, 0, 0.7003], ["V", "1d", 0.5, 0.5, 0.21], ["B", "1a", 0, 0, 0.2925], ["B", "1b", 0, 0.5, 0.7833], ["B", "1c", 0.5, 0, 0.4149], ["B", "1d", 0.5, 0.5, 0.9032]], "relaxed_in": "r²SCAN", "starting_structure": "a guess, made by putting other elements into another crystal's structure, and relaxing or resizing it with learned potentials"}, "ground_state": {"method": "r²SCAN", "program": "our DFT code", "energy_above_hull_meV_per_atom": 10, "magnetic_order": "none"}, "notes_on_the_results": {"notes": ["Within 1.5 eV of the Fermi level the density of states, per eV and atom and averaged over about 0.1 eV, is highest (0.93) at −0.95 eV. It stays above half of that from −1.08 to −0.33 eV. Within 1.5 eV of the Fermi level it is lowest (0.21) at +0.30 eV."]}, "run_times": {"this_property": ["Our DFT code, r²SCAN single point with density of states (8 atoms, 720 k-points, 3,696-point k-mesh for the density of states): 27 s on 16 vCPUs (AMD EPYC)."]}}